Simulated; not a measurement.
{"series": "Adsorption of the methylaluminium chlorides on bare C54-TiSi₂(001), beyond DFT", "what_changes": "the number of Cl", "about": "These values are gathered from the members' own records, and the series may have further members that aren't given here. A pair of members is compared in the methods that have both. The methods disagree on it if two put it in opposite orders, each by more than any stated margin, and it's otherwise too close to tell if one is within that margin. Signs are counted likewise. A percentage is null where the mean size is within the margin. Agreement between methods doesn't show that they're right.", "quantities": [{"quantity": "adsorption energy, in eV", "methods_and_checks": ["Plane-wave PAW DFT, with one adsorbate in a periodic slab's cell. A learned potential proposed the poses, r²SCAN+rVV10 relaxed the best, and the other functionals took its lowest structure, which they relaxed again on metals and left as it was elsewhere, so another form may be lower in them. Each value is for the lowest structure found in which the adsorbate stays whole, counted from the clean slab and the free adsorbate, and is negative for binding. A member that reacted in every start, or in effect in its lowest structure, is missing. Reactions weren't searched for and no barrier was calculated, so a member with no remark on a lower product may be only metastable too. Members can also differ in their cell, as each one's coverage shows, and unlike surfaces in their slab's thickness and in how fully they're ended. The methods beyond DFT are single points on r²SCAN+rVV10's structures. The RPA takes the whole slab and PBEsol's orbitals, and rSE adds renormalised single excitations. A CCSD(T)-corrected value is RPA+rSE's on the slab, or failing that r²SCAN+rVV10's, plus CCSD(T)'s difference from it on a capped cluster."], "members": [{"member": "AlMe3", "note": "0.6 per nm²; C bonded to the surface's Ti at 2.35 Å, with 2 Si–Si and 2 Si–Ti bonds of the slab opened; counted from a metastable form of the clean slab; counted from the monomer, though its vapour can be largely dimers; in r²SCAN+rVV10 its class is unchecked against measurements; in RPA its class is unchecked against measurements", "RPA": -1.33, "r²SCAN+rVV10": -1.95, "rev-vdW-DF2": -1.71}, {"member": "AlMe2Cl", "note": "0.6 per nm²; Cl bonded to the surface's Ti at 2.53 Å; counted from a metastable form of the clean slab; counted from the monomer, though its vapour can be largely dimers; the search also met a lower product of a reaction, at -2.40 eV in r²SCAN+rVV10; in r²SCAN+rVV10 its class is unchecked against measurements; in RPA its class is unchecked against measurements", "RPA": -1.78, "r²SCAN+rVV10": -2.2, "rev-vdW-DF2": -2.06}, {"member": "AlCl3", "note": "0.6 per nm²; Cl bonded to the surface's Ti at 2.47 Å, with 2 Si–Si and 2 Si–Ti bonds of the slab opened; counted from a metastable form of the clean slab; counted from the monomer, though its vapour can be largely dimers; the search also met a lower product of a reaction, at -3.14 eV in r²SCAN+rVV10; in r²SCAN+rVV10 its class is unchecked against measurements; in RPA its class is unchecked against measurements", "RPA": -2.45, "r²SCAN+rVV10": -3.02, "rev-vdW-DF2": -2.84, "optB88-vdW": -2.94}], "agreement": {"margin": 0.05, "all methods": {"on_each_member's_sign": {"agree": 3, "disagree": 0}, "on_each_pair's_order": {"agree": 3, "disagree": 0}}, "r²SCAN+rVV10 against RPA": {"on_each_member's_sign": {"agree": 3, "disagree": 0}, "on_each_pair's_order": {"agree": 3, "disagree": 0}, "mean_difference": -0.537, "mean_absolute_difference_as_percent_of_the_mean_size": 29.0, "mean_absolute_difference_in_changes_between_members_as_percent_of_their_mean_size": 17.9}, "rev-vdW-DF2 against RPA": {"on_each_member's_sign": {"agree": 3, "disagree": 0}, "on_each_pair's_order": {"agree": 3, "disagree": 0}, "mean_difference": -0.35, "mean_absolute_difference_as_percent_of_the_mean_size": 18.9, "mean_absolute_difference_in_changes_between_members_as_percent_of_their_mean_size": 9.8}}}]}